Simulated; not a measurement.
{"formula": "GdThPd2", "space_group": "Amm2", "property": "orbital make-up of the electronic states", "method": {"name": "r²SCAN, with Löwdin's projections of the states", "program": "our DFT code", "known_error": "In our tests on 61 crystals, our DFT code and VASP agreed within 0.05 eV on a centre and 1 point on a share nine times in ten, but another choice of orbitals often changes a share by 10 to 60% of itself, and typically moves a centre by 0.1 eV, or by 0.3 for an early metal's d and 0.7 for a metal's p."}, "notes": ["Our DFT code projects the states on free atoms' orbitals, made orthogonal by Löwdin's method, and our own script averages over energy, so counts and shares are approximate.", "A shell's centre is the mean energy of the middle 80% of its filled states, over all its element's atoms, and its marks are the means around their 10% and 90% points. Its count includes its share of the bonds, so a formally empty shell has one too.", "r²SCAN puts Gd's filled 4f states about 3 eV too high, and its empty ones too low.", "Energies are from the Fermi level, and states are counted down to −12 eV, or −17 for Gd 5d and Th 6d. A shell may have gaps between its marks, so its centre is a mean and needn't be a level. Weight in a distant band can pull a mark far out, and the centre too.", "Densities of states are of both spins, and are converged to about 5%, except beside narrow peaks and in dips. Those at the Fermi level are averaged over about 0.1 eV, so beside a steep edge they take in its tail.", "The rest of the states lies in shells that aren't named, such as most elements' outer s, or in no orbital, as between the atoms. Most metals' empty p shells aren't projected on, so their neighbours' counts and shares take in part of that weight.", "The d shells of Gd and Th are wide enough to take in part of the neighbours' states, so their weight in the filled states and at the Fermi level can be too high.", "The f shell of Th is empty in the free atom, so its count is mixed in from other states, and its weight in the filled states and at the Fermi level depends much on the projection.", "These states are calculated without spin–orbit coupling, which would split Gd 4f, Th 5f and Th 6d.", "The remaining notes are on the crystal's structure and ground state.", "r²SCAN can choose the wrong magnetic order in a metal."], "values": {"filled_shells": {"Gd 5d": {"electrons_per_atom": 2.0, "centre_eV": -2.18, "lower_mark_eV": -4.4, "upper_mark_eV": -0.2}, "Gd 4f": {"electrons_per_atom": 7.0, "centre_eV": -5.54, "lower_mark_eV": -5.6, "upper_mark_eV": -5.5}, "Th 6d": {"electrons_per_atom": 2.8, "centre_eV": -2.4, "lower_mark_eV": -4.6, "upper_mark_eV": -0.3}, "Th 5f": {"electrons_per_atom": 0.5, "centre_eV": -2.21, "lower_mark_eV": -4.3, "upper_mark_eV": -0.2}, "Pd 4d": {"electrons_per_atom": 9.1, "centre_eV": -3.71, "lower_mark_eV": -4.5, "upper_mark_eV": -2.8}}, "states_at_the_fermi_level_per_eV_per_atom": 0.72, "mean_states_per_eV_per_atom_in_ranges_from_the_fermi_level": {"−1.5 to 0 eV": 0.5, "−0.3 to 0 eV": 0.75, "0 to 0.3 eV": 0.66, "0 to 1.5 eV": 1.17}, "shares_at_the_fermi_level_percent": {"Th 6d": 35, "Gd 5d": 26, "Th 5f": 10, "Pd 4d": 7, "Gd 4f": 1, "the rest": 20}, "states_at_the_fermi_level_per_eV_per_atom_of_its_element": {"Gd 5d": 0.76, "Gd 4f": 0.038, "Th 6d": 1.02, "Th 5f": 0.28, "Pd 4d": 0.1}}, "structure": {"cell": {"a": 4.544, "b": 3.809, "c": 10.95}, "sites": [["Gd", "2a", 0, 0, 0], ["Th", "2b", 0.5, 0, 0.2724], ["Pd", "2a", 0, 0, 0.728], ["Pd", "2b", 0.5, 0, 0.5495]], "relaxed_in": "r²SCAN", "starting_structure": "a guess, made by putting other elements into another crystal's structure, and relaxing or resizing it with learned potentials"}, "ground_state": {"method": "r²SCAN", "program": "our DFT code", "energy_above_hull_meV_per_atom": 0, "magnetic_order": "ferromagnetic"}, "notes_on_the_results": {"notes": ["Within 1.5 eV of the Fermi level the density of states, per eV and atom and averaged over about 0.1 eV, is highest (4.19) at the upper end of that range. Within 1.5 eV of the Fermi level it is lowest (0.14) at −1.40 eV."]}, "run_times": {"this_property": ["Our DFT code, r²SCAN single point with density of states, 2 runs (4 atoms, 4,860-point k-mesh for the density of states, spin-polarised): 2.2 min (800 k-points) and 3.5 min (2,700 k-points) on 16 vCPUs (Intel Xeon)."]}}